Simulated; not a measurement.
{"material": "P4/nmm Ba₂OTe(001) on Pmc2₁ AlInN₂(100) [wurtzite (11-20)]", "family": "junctions of semiconductors and insulators", "design": {"substrate": "AlInN2", "film": "Ba2OTe", "fit": 1}, "method": "One abrupt interface between two stoichiometric slabs in vacuum, at 0 K, with the film strained to the substrate. Indices are on the axes of each space group's standard setting. Each crystal was relaxed beforehand in r²SCAN+rVV10 in VASP. The learned potential PET-MAD ranked its faces and endings, and with D3 chose the arrangement, and but for magnetic metals and some other magnets set the film's thinning and inner displacements and each slab's far face, which DFT holds as they are. r²SCAN+rVV10 in our DFT code (PAW, 480 eV, dipole correction) relaxed up to 6 Å on each side of the interface, and the same atoms of each slab alone, for up to three pairs of endings. The values are those of the pair with the highest work of separation less the cost of its two cuts, which is the potential's less what the bare slabs gain in DFT. Band edges are those of the unstrained bulk crystals in HSE06, plus any spin–orbit shift from r²SCAN in VASP, lined up by the atoms' potentials in each slab's middle, and followed to the interface along any field there.", "check_against_measurements": {"summary": "The valence offsets were compared with published measurements on 103 pairs, whatever face was measured, and the conduction offsets on 40, many of them derived from measured gaps. They were 0.91 and 0.93 eV off (root mean square). Half of the valence offsets were within 0.38 eV, but 19 missed by over 1 eV, and the worst by 3.9 eV. Sorted afterwards, those with a face that is said to be made neutral by a partly filled plane, or with a warning of a field, did no better than predicting no change, and those with a gap of over 6 eV were about 1.2 eV off. The work and the dipole are unchecked. About a fifth of the library was added after this comparison: most of its magnets, ordered alloys and semimetals, every crystal of over 24 atoms, and those with Pr, Nd or a noble gas.", "properties": {"valence offset": {"bar": "missed, with a mean error in a change of 0.92 eV, against a bar of 0.35 and 1.76 for predicting no change", "least_change_taken_as_resolved": "0.95 eV"}, "conduction offset": {"bar": "missed, with a mean error in a change of 0.70 eV, against a bar of 0.35 and 1.42 for predicting no change", "least_change_taken_as_resolved": "0.95 eV"}}}, "warnings": ["Under this face, AlInN₂'s ordered cell has planes with unlike shares of In and Al, where a random alloy's are alike. So its bare levels and the values belong to this ordering and ending, and needn't be the alloy's.", "AlInN₂ is a small ordered cell, which stands for a crystal whose mixed atoms are usually disordered. Its gap and band edges may differ from a random one's by a few tenths of an eV.", "Nothing tests how far the two crystals would react in time, or whether this interface could be grown. Other faces, endings or oxygen contents can give very different values."], "substrate": {"formula": "AlInN2", "space_group": "Pmc2_1", "lattice_lengths_A": [3.288, 5.762, 5.368], "face": "(100)", "cells_in_the_ending": 1, "outer_planes_before_relaxing": "In₂N₂, Al₂N₂ at 1.6 Å", "on_the_relaxed_bare_face": "each element's outermost atom lies at a depth of 0.0 Å for N, 0.0 Å for In and 1.6 Å for Al", "hse06_gap_eV": 2.51, "r2scan_rvv10_gap_without_spin_orbit_coupling_eV": 1.75, "spin_orbit_coupling_included": true, "bare_ionisation_energy_eV": 5.72, "bare_electron_affinity_eV": 3.2}, "film": {"formula": "Ba2OTe", "space_group": "P4/nmm", "lattice_lengths_A": [5.042, 5.042, 9.982], "face": "(001)", "cells_in_the_ending": 1, "outer_planes_before_relaxing": "Ba, Te at 0.4 Å, O at 2.4 Å", "on_the_relaxed_bare_face": "each element's outermost atom lies at a depth of 0.0 Å for Ba, 0.3 Å for Te and 2.4 Å for O", "note": "The lattice lengths are the unstrained crystal's, and the bare levels the strained film's.", "hse06_gap_eV": 2.42, "r2scan_rvv10_gap_without_spin_orbit_coupling_eV": 2.1, "spin_orbit_coupling_included": true, "bare_ionisation_energy_eV": 4.33, "bare_electron_affinity_eV": 1.91}, "fit": "5 cells of Ba₂OTe(001) on 4 of AlInN₂(100), with [2-10] along [001], in 123.7 Å² and 272 atoms; the film is strained by +2.2% and −4.8% in the plane and +0.8% along its normal", "values": {"valence_offset_eV": 0.26, "conduction_offset_eV": 0.16, "work_of_separation_J_per_m2": 0.63, "shortest_distance_across_A": 2.8, "interface_dipole_eV": -1.13, "alignment": "staggered (type II), with the lower conduction edge in AlInN₂ and the higher valence edge in Ba₂OTe"}, "standard_errors": {}, "definitions": {"valence_offset_eV": "The film's valence edge less the substrate's.", "conduction_offset_eV": "The film's conduction edge less the substrate's.", "work_of_separation_J_per_m2": "The energy to part the interface into two relaxed slabs, with the film still strained.", "shortest_distance_across_A": "The shortest distance between an atom of the substrate and one of the film.", "interface_dipole_eV": "How far joining raises the film's levels against the substrate's, from where a common vacuum level puts them."}, "search": ["the learned potential PET-MAD, with D3's dispersion, relaxed 32 placings of 2 pairs of endings, and has a work of separation of 0.60 J/m² for this one", "AlInN₂ ends, before relaxing and in one cell of its face, in In₂N₂, Al₂N₂ at 1.6 Å", "Ba₂OTe ends, before relaxing and in one cell of its face, in Ba, Te at 0.4 Å, O at 2.4 Å", "AlInN₂'s indices are on its ordered cell's axes, and its (100) is the (11-20) face of its parent wurtzite"], "other_endings": ["in the same DFT with AlInN₂ ending in Al₂N₂, In₂N₂ at 1.6 Å, which ranks 0.10 J/m² behind: valence offset +1.02 eV, conduction offset +0.92 eV, dipole −1.44 eV and work of separation 0.53 J/m², with a bare ionisation energy of 6.79 eV for AlInN₂ and Te–Al nearest across (its joined cell's furthest atom, of Te, moved 0.70 Å)"], "bonding": "shortest distance across 2.80 Å (Ba–N, the film's atom first); contacts within 1.17 times their covalent radii and 0.7 Å of both atoms' shortest: Ba–N 3.2 per nm² at 2.80–3.22 Å, Te–In 2.4 per nm² at 2.98–3.12 Å, Ba–In 4.8 per nm² at 3.29–3.69 Å", "structure": {"cell_A": [[10.736, 0.0, 0.0], [0.0, 11.524, 0.0], [0.0, 0.0, 51.2]], "symbols": "Al Al N N In In N N Al Al N N In In N N Al Al N N In In N N Al Al N N In In N N Al Al N N In In N N Al Al N N In In N N Al Al N N In In N N Al Al N N In In N N Al Al N N In In N N Al Al N N In In N N Al Al N N In In N N Al Al N N In In N N Al Al N N In In N N Al Al N N In In N N Al Al N N In In N N Al Al N N In In N N Al Al N N In In N N Al Al N N In In N N Al Al N N In In N N Al Al N N In In N N Al Al N N In In N N Al Al N N In In N N Al Al N N In In N N Al Al N N In In N N Ba Te O Ba Ba O Te Ba Ba Te O Ba Ba O Te Ba Ba Te O Ba Ba O Te Ba Ba Te O Ba Ba O Te Ba Ba Te O Ba Ba O Te Ba Ba Te O Ba Ba O Te Ba Ba Te O Ba Ba O Te Ba Ba Te O Ba Ba O Te Ba Ba Te O Ba Ba O Te Ba Ba Te O Ba Ba O Te Ba", "substrate_atoms": 192, "positions_from_the_learned_potential_A": [[2.76, 3.59, 7.2], [0.07, 2.18, 7.2], [4.51, 3.67, 6.88], [1.82, 2.1, 6.88], [10.71, 4.79, 8.47], [2.66, 0.98, 8.47], [2.15, 4.67, 8.59], [4.83, 1.09, 8.59], [2.7, 3.79, 10.23], [0.02, 1.97, 10.23], [4.59, 3.68, 10.18], [1.9, 2.08, 10.18], [0.0, 4.75, 11.84], [2.69, 1.01, 11.84], [2.19, 4.67, 11.84], [4.87, 1.09, 11.84], [2.7, 3.81, 13.48], [0.01, 1.96, 13.48], [4.57, 3.65, 13.48], [1.89, 2.11, 13.48], [0.0, 4.75, 15.13], [2.69, 1.01, 15.13], [2.19, 4.67, 15.13], [4.87, 1.09, 15.13], [2.7, 3.81, 16.77], [0.01, 1.96, 16.77], [4.57, 3.65, 16.77], [1.89, 2.11, 16.77], [0.0, 4.75, 18.41], [2.69, 1.01, 18.41], [2.19, 4.67, 18.41], [4.87, 1.09, 18.41], [2.7, 3.81, 20.06], [0.01, 1.96, 20.06], [4.57, 3.65, 20.06], [1.89, 2.11, 20.06], [10.69, 4.75, 21.73], [2.7, 0.94, 21.6], [2.14, 4.68, 21.66], [4.87, 1.08, 21.65], [2.62, 3.78, 23.27], [0.03, 1.89, 23.28], [4.51, 3.7, 23.25], [1.88, 2.06, 23.23], [10.63, 4.55, 25.07], [2.77, 0.79, 24.62], [1.99, 4.48, 24.87], [4.76, 1.22, 24.8], [2.76, 9.35, 7.2], [0.07, 7.94, 7.2], [4.51, 9.43, 6.88], [1.82, 7.86, 6.88], [10.71, 10.55, 8.47], [2.66, 6.74, 8.47], [2.15, 10.43, 8.59], [4.83, 6.86, 8.59], [2.7, 9.56, 10.23], [0.02, 7.73, 10.23], [4.59, 9.44, 10.18], [1.9, 7.85, 10.18], [0.0, 10.51, 11.84], [2.69, 6.78, 11.84], [2.19, 10.43, 11.84], [4.87, 6.86, 11.84], [2.7, 9.57, 13.48], [0.01, 7.72, 13.48], [4.57, 9.41, 13.48], [1.89, 7.87, 13.48], [0.0, 10.51, 15.13], [2.69, 6.78, 15.13], [2.19, 10.43, 15.13], [4.87, 6.86, 15.13], [2.7, 9.57, 16.77], [0.01, 7.72, 16.77], [4.57, 9.41, 16.77], [1.89, 7.87, 16.77], [0.0, 10.51, 18.41], [2.69, 6.78, 18.41], [2.19, 10.43, 18.41], [4.87, 6.86, 18.41], [2.7, 9.57, 20.06], [0.01, 7.72, 20.06], [4.57, 9.41, 20.06], [1.89, 7.87, 20.06], [10.72, 10.45, 21.77], [2.66, 6.77, 21.72], [2.18, 10.37, 21.72], [4.86, 6.91, 21.72], [2.73, 9.5, 23.38], [10.72, 7.63, 23.43], [4.63, 9.51, 23.43], [1.87, 7.81, 23.44], [0.18, 10.44, 25.13], [2.58, 6.47, 24.98], [2.28, 10.36, 24.97], [4.65, 6.93, 24.93], [8.13, 3.59, 7.2], [5.44, 2.18, 7.2], [9.88, 3.67, 6.88], [7.19, 2.1, 6.88], [5.34, 4.79, 8.47], [8.03, 0.98, 8.47], [7.52, 4.67, 8.59], [10.2, 1.09, 8.59], [8.07, 3.79, 10.23], [5.38, 1.97, 10.23], [9.96, 3.68, 10.18], [7.27, 2.08, 10.18], [5.37, 4.75, 11.84], [8.06, 1.01, 11.84], [7.55, 4.67, 11.84], [10.24, 1.09, 11.84], [8.06, 3.81, 13.48], [5.38, 1.96, 13.48], [9.94, 3.65, 13.48], [7.26, 2.11, 13.48], [5.37, 4.75, 15.13], [8.06, 1.01, 15.13], [7.55, 4.67, 15.13], [10.24, 1.09, 15.13], [8.06, 3.81, 16.77], [5.38, 1.96, 16.77], [9.94, 3.65, 16.77], [7.26, 2.11, 16.77], [5.37, 4.75, 18.41], [8.06, 1.01, 18.41], [7.55, 4.67, 18.41], [10.24, 1.09, 18.41], [8.06, 3.81, 20.06], [5.38, 1.96, 20.06], [9.94, 3.65, 20.06], [7.26, 2.11, 20.06], [5.36, 4.82, 21.62], [8.05, 0.99, 21.66], [7.54, 4.71, 21.67], [10.22, 1.04, 21.65], [8.0, 3.85, 23.33], [5.34, 2.02, 23.26], [9.87, 3.56, 23.36], [7.22, 2.13, 23.32], [5.34, 5.0, 24.65], [8.31, 1.05, 24.74], [7.39, 4.73, 24.89], [10.37, 0.97, 24.87], [8.13, 9.35, 7.2], [5.44, 7.94, 7.2], [9.88, 9.43, 6.88], [7.19, 7.86, 6.88], [5.34, 10.55, 8.47], [8.03, 6.74, 8.47], [7.52, 10.43, 8.59], [10.2, 6.86, 8.59], [8.07, 9.56, 10.23], [5.38, 7.73, 10.23], [9.96, 9.44, 10.18], [7.27, 7.85, 10.18], [5.37, 10.51, 11.84], [8.06, 6.78, 11.84], [7.55, 10.43, 11.84], [10.24, 6.86, 11.84], [8.06, 9.57, 13.48], [5.38, 7.72, 13.48], [9.94, 9.41, 13.48], [7.26, 7.87, 13.48], [5.37, 10.51, 15.13], [8.06, 6.78, 15.13], [7.55, 10.43, 15.13], [10.24, 6.86, 15.13], [8.06, 9.57, 16.77], [5.38, 7.72, 16.77], [9.94, 9.41, 16.77], [7.26, 7.87, 16.77], [5.37, 10.51, 18.41], [8.06, 6.78, 18.41], [7.55, 10.43, 18.41], [10.24, 6.86, 18.41], [8.06, 9.57, 20.06], [5.38, 7.72, 20.06], [9.94, 9.41, 20.06], [7.26, 7.87, 20.06], [5.39, 10.51, 21.69], [8.03, 6.82, 21.76], [7.58, 10.41, 21.73], [10.21, 6.87, 21.72], [8.08, 9.58, 23.44], [5.35, 7.78, 23.4], [9.96, 9.37, 23.51], [7.24, 7.89, 23.49], [5.52, 10.82, 24.91], [8.05, 6.75, 25.14], [7.59, 10.59, 24.98], [10.19, 6.67, 24.98], [3.01, 5.38, 44.32], [10.53, 6.53, 43.99], [3.01, 5.38, 41.93], [1.93, 7.68, 41.08], [0.85, 4.23, 40.94], [10.52, 6.53, 40.12], [3.0, 5.38, 38.02], [10.52, 6.53, 37.67], [3.01, 5.38, 34.33], [10.52, 6.53, 33.98], [3.0, 5.38, 31.88], [1.97, 7.71, 31.09], [0.86, 4.28, 30.9], [10.52, 6.59, 30.21], [3.06, 5.51, 28.11], [10.62, 6.78, 27.73], [5.16, 0.77, 44.32], [1.94, 1.92, 43.99], [5.16, 0.78, 41.93], [4.08, 3.08, 41.08], [3.0, 11.14, 40.94], [1.93, 1.92, 40.12], [5.15, 0.77, 38.02], [1.93, 1.92, 37.67], [5.15, 0.77, 34.33], [1.93, 1.92, 33.98], [5.15, 0.77, 31.88], [4.08, 3.08, 31.09], [3.02, 11.16, 30.83], [1.94, 2.0, 30.0], [5.14, 0.57, 28.15], [2.0, 2.16, 27.59], [9.45, 3.08, 44.32], [6.23, 4.23, 43.99], [9.45, 3.08, 41.93], [8.37, 5.38, 41.08], [7.3, 1.93, 40.94], [6.23, 4.23, 40.12], [9.45, 3.08, 38.02], [6.22, 4.23, 37.67], [9.45, 3.08, 34.33], [6.23, 4.23, 33.98], [9.45, 3.08, 31.88], [8.38, 5.38, 31.05], [7.29, 1.87, 30.97], [6.26, 4.16, 30.08], [9.6, 3.36, 27.76], [6.3, 3.99, 27.66], [0.86, 9.99, 44.32], [8.38, 11.14, 43.99], [0.86, 9.99, 41.93], [10.52, 0.77, 41.08], [9.44, 8.84, 40.94], [8.37, 11.14, 40.12], [0.86, 9.99, 38.02], [8.37, 11.14, 37.67], [0.86, 9.99, 34.33], [8.37, 11.14, 33.98], [0.86, 9.99, 31.88], [10.55, 0.79, 31.03], [9.45, 8.86, 31.01], [8.36, 11.14, 30.17], [0.74, 10.1, 28.09], [8.26, 10.91, 27.71], [7.31, 7.69, 44.32], [4.08, 8.84, 43.99], [7.3, 7.69, 41.93], [6.22, 9.99, 41.08], [5.15, 6.54, 40.94], [4.08, 8.84, 40.12], [7.3, 7.69, 38.02], [4.08, 8.84, 37.67], [7.3, 7.69, 34.33], [4.08, 8.84, 33.98], [7.3, 7.69, 31.88], [6.17, 9.97, 31.07], [5.15, 6.52, 30.84], [4.07, 8.83, 30.0], [7.29, 7.52, 27.91], [3.99, 8.79, 27.47]], "relaxed_positions_A": [[2.76, 3.59, 7.2], [0.07, 2.18, 7.2], [4.51, 3.67, 6.88], [1.82, 2.1, 6.88], [10.71, 4.79, 8.47], [2.66, 0.98, 8.47], [2.15, 4.67, 8.59], [4.83, 1.09, 8.59], [2.7, 3.79, 10.23], [0.02, 1.97, 10.23], [4.59, 3.68, 10.18], [1.9, 2.08, 10.18], [0.0, 4.75, 11.84], [2.69, 1.01, 11.84], [2.19, 4.67, 11.84], [4.87, 1.09, 11.84], [2.7, 3.81, 13.48], [0.01, 1.96, 13.48], [4.57, 3.65, 13.48], [1.89, 2.11, 13.48], [0.0, 4.75, 15.13], [2.69, 1.01, 15.13], [2.19, 4.67, 15.13], [4.87, 1.09, 15.13], [2.7, 3.81, 16.77], [0.01, 1.96, 16.77], [4.57, 3.65, 16.77], [1.89, 2.11, 16.77], [0.0, 4.75, 18.41], [2.69, 1.01, 18.41], [2.19, 4.67, 18.41], [4.87, 1.09, 18.41], [2.7, 3.81, 20.06], [0.01, 1.96, 20.06], [4.57, 3.65, 20.06], [1.89, 2.11, 20.06], [10.69, 4.75, 21.75], [2.7, 0.94, 21.61], [2.14, 4.68, 21.65], [4.87, 1.08, 21.64], [2.61, 3.78, 23.27], [0.01, 1.89, 23.28], [4.5, 3.69, 23.25], [1.87, 2.07, 23.23], [10.63, 4.54, 25.08], [2.77, 0.82, 24.65], [1.99, 4.49, 24.86], [4.77, 1.22, 24.8], [2.76, 9.35, 7.2], [0.07, 7.94, 7.2], [4.51, 9.43, 6.88], [1.82, 7.86, 6.88], [10.71, 10.55, 8.47], [2.66, 6.74, 8.47], [2.15, 10.43, 8.59], [4.83, 6.86, 8.59], [2.7, 9.56, 10.23], [0.02, 7.73, 10.23], [4.59, 9.44, 10.18], [1.9, 7.85, 10.18], [0.0, 10.51, 11.84], [2.69, 6.78, 11.84], [2.19, 10.43, 11.84], [4.87, 6.86, 11.84], [2.7, 9.57, 13.48], [0.01, 7.72, 13.48], [4.57, 9.41, 13.48], [1.89, 7.87, 13.48], [0.0, 10.51, 15.13], [2.69, 6.78, 15.13], [2.19, 10.43, 15.13], [4.87, 6.86, 15.13], [2.7, 9.57, 16.77], [0.01, 7.72, 16.77], [4.57, 9.41, 16.77], [1.89, 7.87, 16.77], [0.0, 10.51, 18.41], [2.69, 6.78, 18.41], [2.19, 10.43, 18.41], [4.87, 6.86, 18.41], [2.7, 9.57, 20.06], [0.01, 7.72, 20.06], [4.57, 9.41, 20.06], [1.89, 7.87, 20.06], [10.72, 10.44, 21.78], [2.66, 6.78, 21.73], [2.18, 10.37, 21.71], [4.86, 6.91, 21.72], [2.72, 9.51, 23.39], [10.71, 7.63, 23.44], [4.62, 9.5, 23.44], [1.87, 7.82, 23.45], [0.18, 10.45, 25.13], [2.59, 6.48, 24.98], [2.27, 10.38, 24.96], [4.66, 6.93, 24.94], [8.13, 3.59, 7.2], [5.44, 2.18, 7.2], [9.88, 3.67, 6.88], [7.19, 2.1, 6.88], [5.34, 4.79, 8.47], [8.03, 0.98, 8.47], [7.52, 4.67, 8.59], [10.2, 1.09, 8.59], [8.07, 3.79, 10.23], [5.38, 1.97, 10.23], [9.96, 3.68, 10.18], [7.27, 2.08, 10.18], [5.37, 4.75, 11.84], [8.06, 1.01, 11.84], [7.55, 4.67, 11.84], [10.24, 1.09, 11.84], [8.06, 3.81, 13.48], [5.38, 1.96, 13.48], [9.94, 3.65, 13.48], [7.26, 2.11, 13.48], [5.37, 4.75, 15.13], [8.06, 1.01, 15.13], [7.55, 4.67, 15.13], [10.24, 1.09, 15.13], [8.06, 3.81, 16.77], [5.38, 1.96, 16.77], [9.94, 3.65, 16.77], [7.26, 2.11, 16.77], [5.37, 4.75, 18.41], [8.06, 1.01, 18.41], [7.55, 4.67, 18.41], [10.24, 1.09, 18.41], [8.06, 3.81, 20.06], [5.38, 1.96, 20.06], [9.94, 3.65, 20.06], [7.26, 2.11, 20.06], [5.37, 4.81, 21.63], [8.06, 0.99, 21.67], [7.54, 4.71, 21.66], [10.23, 1.03, 21.65], [8.0, 3.86, 23.33], [5.34, 2.02, 23.26], [9.86, 3.56, 23.36], [7.22, 2.14, 23.31], [5.33, 4.98, 24.67], [8.28, 1.08, 24.78], [7.38, 4.73, 24.88], [10.34, 0.97, 24.87], [8.13, 9.35, 7.2], [5.44, 7.94, 7.2], [9.88, 9.43, 6.88], [7.19, 7.86, 6.88], [5.34, 10.55, 8.47], [8.03, 6.74, 8.47], [7.52, 10.43, 8.59], [10.2, 6.86, 8.59], [8.07, 9.56, 10.23], [5.38, 7.73, 10.23], [9.96, 9.44, 10.18], [7.27, 7.85, 10.18], [5.37, 10.51, 11.84], [8.06, 6.78, 11.84], [7.55, 10.43, 11.84], [10.24, 6.86, 11.84], [8.06, 9.57, 13.48], [5.38, 7.72, 13.48], [9.94, 9.41, 13.48], [7.26, 7.87, 13.48], [5.37, 10.51, 15.13], [8.06, 6.78, 15.13], [7.55, 10.43, 15.13], [10.24, 6.86, 15.13], [8.06, 9.57, 16.77], [5.38, 7.72, 16.77], [9.94, 9.41, 16.77], [7.26, 7.87, 16.77], [5.37, 10.51, 18.41], [8.06, 6.78, 18.41], [7.55, 10.43, 18.41], [10.24, 6.86, 18.41], [8.06, 9.57, 20.06], [5.38, 7.72, 20.06], [9.94, 9.41, 20.06], [7.26, 7.87, 20.06], [5.4, 10.5, 21.71], [8.03, 6.83, 21.78], [7.58, 10.4, 21.73], [10.22, 6.87, 21.71], [8.08, 9.59, 23.45], [5.35, 7.78, 23.41], [9.96, 9.37, 23.51], [7.24, 7.89, 23.5], [5.51, 10.81, 24.92], [8.04, 6.75, 25.15], [7.58, 10.6, 24.98], [10.18, 6.66, 24.98], [3.01, 5.38, 44.36], [10.52, 6.53, 44.03], [3.01, 5.38, 41.97], [1.93, 7.68, 41.12], [0.85, 4.23, 40.98], [10.52, 6.53, 40.15], [3.0, 5.38, 38.06], [10.52, 6.53, 37.7], [3.0, 5.38, 34.37], [10.52, 6.53, 34.02], [3.0, 5.38, 31.92], [1.97, 7.7, 31.13], [0.85, 4.28, 30.93], [10.52, 6.59, 30.22], [3.05, 5.5, 28.14], [10.6, 6.77, 27.74], [5.16, 0.77, 44.36], [1.94, 1.92, 44.03], [5.15, 0.77, 41.97], [4.07, 3.07, 41.12], [3.0, 11.14, 40.98], [1.93, 1.92, 40.15], [5.15, 0.77, 38.06], [1.93, 1.92, 37.7], [5.15, 0.77, 34.37], [1.93, 1.92, 34.02], [5.15, 0.77, 31.92], [4.08, 3.08, 31.11], [3.01, 11.15, 30.86], [1.94, 1.99, 30.02], [5.15, 0.59, 28.17], [1.99, 2.14, 27.6], [9.45, 3.07, 44.36], [6.23, 4.23, 44.03], [9.45, 3.08, 41.97], [8.37, 5.38, 41.12], [7.29, 1.92, 40.98], [6.23, 4.23, 40.15], [9.44, 3.08, 38.06], [6.22, 4.23, 37.7], [9.45, 3.08, 34.37], [6.23, 4.23, 34.02], [9.44, 3.08, 31.92], [8.37, 5.38, 31.09], [7.29, 1.87, 31.0], [6.26, 4.16, 30.09], [9.59, 3.34, 27.76], [6.3, 4.01, 27.67], [0.86, 9.99, 44.36], [8.38, 11.14, 44.03], [0.86, 9.99, 41.97], [10.52, 0.77, 41.12], [9.44, 8.84, 40.98], [8.37, 11.14, 40.15], [0.86, 9.99, 38.06], [8.37, 11.14, 37.7], [0.86, 9.99, 34.37], [8.37, 11.14, 34.02], [0.86, 9.99, 31.92], [10.55, 0.79, 31.07], [9.44, 8.86, 31.04], [8.36, 11.14, 30.18], [0.74, 10.09, 28.1], [8.27, 10.93, 27.72], [7.3, 7.68, 44.36], [4.08, 8.84, 44.03], [7.3, 7.69, 41.97], [6.22, 9.99, 41.12], [5.15, 6.53, 40.98], [4.08, 8.84, 40.15], [7.3, 7.69, 38.06], [4.07, 8.84, 37.7], [7.3, 7.69, 34.37], [4.08, 8.84, 34.02], [7.3, 7.69, 31.92], [6.18, 9.97, 31.09], [5.15, 6.52, 30.87], [4.07, 8.83, 30.02], [7.29, 7.55, 27.93], [4.01, 8.78, 27.48]], "largest_force_eV_per_A": 0.04}, "run_times": ["structure search with the learned potential PET-MAD and D3 (272 atoms): 439 s on 16 vCPUs (Intel Xeon).", "r²SCAN+rVV10 potentials and edges of a bulk crystal in our DFT code, 2 runs (8 atoms): 5 to 6 s each on 16 vCPUs (AMD EPYC).", "HSE06 band edges of a bulk crystal in our DFT code, 2 runs (8 atoms): 8 to 9 s each on 16 vCPUs (AMD EPYC).", "r²SCAN+rVV10 relaxation of a slab in our DFT code, 5 runs (80 to 272 atoms): 44 to 1,121 s each on 16 vCPUs (AMD EPYC, Intel Xeon).", "r²SCAN+rVV10 single point of a slab in our DFT code, 5 runs (80 to 272 atoms): 36 to 303 s each on 16 vCPUs (AMD EPYC, Intel Xeon)."]}